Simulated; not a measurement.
{"material": "C2/c Ta₂O₅(110) on F-43m BP(110)", "family": "junctions of semiconductors and insulators", "design": {"substrate": "BP", "film": "Ta2O5", "fit": 1}, "method": "One abrupt interface between two stoichiometric slabs in vacuum, at 0 K, with the film strained to the substrate. Indices are on the axes of each space group's standard setting. Each crystal was relaxed beforehand in r²SCAN+rVV10 in VASP. The learned potential PET-MAD ranked its faces and endings, and with D3 chose the arrangement, and but for magnetic metals and some other magnets set the film's thinning and inner displacements and each slab's far face, which DFT holds as they are. r²SCAN+rVV10 in our DFT code (PAW, 480 eV, dipole correction) relaxed up to 6 Å on each side of the interface, and the same atoms of each slab alone, for up to three pairs of endings. The values are those of the pair with the highest work of separation less the cost of its two cuts, which is the potential's less what the bare slabs gain in DFT. Band edges are those of the unstrained bulk crystals in HSE06, plus any spin–orbit shift from r²SCAN in VASP, lined up by the atoms' potentials in each slab's middle, and followed to the interface along any field there.", "check_against_measurements": {"summary": "The valence offsets were compared with published measurements on 103 pairs, whatever face was measured, and the conduction offsets on 40, many of them derived from measured gaps. They were 0.91 and 0.93 eV off (root mean square). Half of the valence offsets were within 0.38 eV, but 19 missed by over 1 eV, and the worst by 3.9 eV. Sorted afterwards, those with a face that is said to be made neutral by a partly filled plane, or with a warning of a field, did no better than predicting no change, and those with a gap of over 6 eV were about 1.2 eV off. The work and the dipole are unchecked. About a fifth of the library was added after this comparison: most of its magnets, ordered alloys and semimetals, every crystal of over 24 atoms, and those with Pr, Nd or a noble gas.", "properties": {"valence offset": {"bar": "missed, with a mean error in a change of 0.92 eV, against a bar of 0.35 and 1.76 for predicting no change", "least_change_taken_as_resolved": "0.95 eV"}, "conduction offset": {"bar": "missed, with a mean error in a change of 0.70 eV, against a bar of 0.35 and 1.42 for predicting no change", "least_change_taken_as_resolved": "0.95 eV"}}}, "known_limit": "Our DFT code often warns that a k-mesh, which is shifted off Γ, lacks the crystal's symmetry. For 107 bulk crystals with that warning, the HSE06 gaps were within 0.1 eV of VASP's. Its effect on the slabs is untested.", "warnings": ["This is the B form of Ta₂O₅, which is made under pressure, and not the form of usual films.", "Nothing tests how far the two crystals would react in time, or whether this interface could be grown. Other faces, endings or oxygen contents can give very different values."], "caution": "Some of these results are doubtful; see the notes after them.", "substrate": {"formula": "BP", "space_group": "F-43m", "lattice_lengths_A": [4.527, 4.527, 4.527], "face": "(110)", "cells_in_the_ending": 1, "outer_planes_before_relaxing": "BP, BP at 1.6 Å", "on_the_relaxed_bare_face": "each element's outermost atom lies at a depth of 0.0 Å for P and 0.5 Å for B", "hse06_gap_eV": 1.95, "r2scan_rvv10_gap_without_spin_orbit_coupling_eV": 1.38, "spin_orbit_coupling_included": false, "bare_ionisation_energy_eV": 6.09, "bare_electron_affinity_eV": 4.14}, "film": {"formula": "Ta2O5", "space_group": "C2/c", "lattice_lengths_A": [12.798, 4.838, 5.511], "face": "(110)", "cells_in_the_ending": 1, "outer_planes_before_relaxing": "TaO₂, O₂ at 1.0 Å, TaO at 1.4 Å, TaO at 2.2 Å", "on_the_relaxed_bare_face": "each element's outermost atom lies at a depth of 0.0 Å for O and 0.7 Å for Ta", "note": "The lattice lengths are the unstrained crystal's, and the bare levels the strained film's.", "hse06_gap_eV": 4.69, "r2scan_rvv10_gap_without_spin_orbit_coupling_eV": 3.68, "spin_orbit_coupling_included": true, "bare_ionisation_energy_eV": 7.66, "bare_electron_affinity_eV": 2.97}, "fit": "2 cells of Ta₂O₅(110) on 5 of BP(110), with [001] along [1-1-2], in 72.5 Å² and 252 atoms; the film is strained by +1.7% and −2.8% in the plane and +0.2% along its normal", "values": {"valence_offset_eV": -2.87, "conduction_offset_eV": -0.13, "work_of_separation_J_per_m2": 0.8, "shortest_distance_across_A": 1.48, "interface_dipole_eV": -1.29, "alignment": "between types I and II, as the two conduction edges are nearly level"}, "standard_errors": {}, "definitions": {"valence_offset_eV": "The film's valence edge less the substrate's.", "conduction_offset_eV": "The film's conduction edge less the substrate's.", "work_of_separation_J_per_m2": "The energy to part the interface into two relaxed slabs, with the film still strained.", "shortest_distance_across_A": "The shortest distance between an atom of the substrate and one of the film.", "interface_dipole_eV": "How far joining raises the film's levels against the substrate's, from where a common vacuum level puts them."}, "search": ["the learned potential PET-MAD, with D3's dispersion, relaxed 32 placings, and has a work of separation of 0.83 J/m² for this one", "BP ends, before relaxing and in one cell of its face, in BP, BP at 1.6 Å", "Ta₂O₅ ends, before relaxing and in one cell of its face, in TaO₂, O₂ at 1.0 Å, TaO at 1.4 Å, TaO at 2.2 Å"], "other_endings": [], "bonding": "shortest distance across 1.48 Å (O–B, the film's atom first); contacts within 1.17 times their covalent radii and 0.7 Å of both atoms' shortest: O–B 2.8 per nm² at 1.48–1.58 Å, Ta–P 2.8 per nm² at 2.51–2.71 Å", "structure": {"cell_A": [[3.201, 4.527, 0.0], [-9.603, 9.054, 0.0], [0.0, 0.0, 53.76]], "symbols": "B P B P B P B P B P B P B P B P B P B P B P B P B P B P B P B P B P B P B P B P B P B P B P B P B P B P B P B P B P B P B P B P B P B P B P B P B P B P B P B P B P B P B P B P B P B P B P B P B P B P B P B P B P B P B P B P B P B P B P B P B P B P B P B P B P B P B P B P B P B P O Ta O O O Ta O O Ta O O O Ta O O Ta O O O Ta O O Ta O O O Ta O O Ta O O O Ta O O Ta O O O Ta O O Ta O O O Ta O O Ta O O O Ta O O Ta O O O Ta O O Ta O O O Ta O O Ta O O O Ta O O Ta O O O Ta O O Ta O O O Ta O O Ta O O O Ta O O Ta O O O Ta O O Ta O O O Ta O", "substrate_atoms": 140, "positions_from_the_learned_potential_A": [[-4.8, 11.08, 7.2], [-6.4, 10.14, 6.73], [-6.4, 9.06, 8.45], [-8.0, 7.95, 8.47], [-4.8, 11.32, 10.08], [-6.4, 10.18, 10.07], [-6.4, 9.05, 11.68], [-8.0, 7.92, 11.68], [-4.8, 11.32, 13.28], [-6.4, 10.19, 13.28], [-6.4, 9.05, 14.88], [-8.0, 7.92, 14.88], [-4.8, 11.32, 16.48], [-6.4, 10.19, 16.48], [-6.4, 9.05, 18.08], [-8.0, 7.92, 18.08], [-4.8, 11.32, 19.68], [-6.4, 10.19, 19.68], [-6.4, 9.05, 21.28], [-8.0, 7.92, 21.28], [-4.8, 11.31, 22.88], [-6.4, 10.18, 22.89], [-6.41, 9.05, 24.5], [-8.0, 7.9, 24.49], [-4.82, 11.3, 26.11], [-6.4, 10.16, 26.1], [-6.38, 9.02, 27.75], [-8.02, 7.93, 27.68], [-1.6, 6.56, 7.2], [-3.2, 5.61, 6.73], [-3.2, 4.53, 8.45], [-1.6, 7.95, 8.47], [-1.6, 6.79, 10.08], [-3.2, 5.66, 10.07], [-3.2, 4.53, 11.68], [-1.6, 7.92, 11.68], [-1.6, 6.79, 13.28], [-3.2, 5.66, 13.28], [-3.2, 4.53, 14.88], [-1.6, 7.92, 14.88], [-1.6, 6.79, 16.48], [-3.2, 5.66, 16.48], [-3.2, 4.53, 18.08], [-1.6, 7.92, 18.08], [-1.6, 6.79, 19.68], [-3.2, 5.66, 19.68], [-3.2, 4.53, 21.28], [-1.6, 7.92, 21.28], [-1.6, 6.8, 22.87], [-3.21, 5.67, 22.86], [-3.2, 4.54, 24.45], [-1.6, 7.94, 24.47], [-1.59, 6.76, 26.03], [-3.22, 5.73, 26.04], [-3.17, 4.35, 27.29], [-1.58, 7.91, 27.61], [-4.8, 6.56, 7.2], [-3.2, 10.14, 6.73], [-3.2, 9.06, 8.45], [-4.8, 7.95, 8.47], [-4.8, 6.79, 10.08], [-3.2, 10.18, 10.07], [-3.2, 9.05, 11.68], [-4.8, 7.92, 11.68], [-4.8, 6.79, 13.28], [-3.2, 10.19, 13.28], [-3.2, 9.05, 14.88], [-4.8, 7.92, 14.88], [-4.8, 6.79, 16.48], [-3.2, 10.19, 16.48], [-3.2, 9.05, 18.08], [-4.8, 7.92, 18.08], [-4.8, 6.79, 19.68], [-3.2, 10.19, 19.68], [-3.2, 9.05, 21.28], [-4.8, 7.92, 21.28], [-4.81, 6.8, 22.89], [-3.21, 10.18, 22.92], [-3.22, 9.05, 24.57], [-4.82, 7.91, 24.5], [-4.84, 6.81, 26.12], [-3.23, 10.18, 26.24], [-3.25, 8.94, 27.89], [-4.83, 7.82, 27.76], [-8.0, 11.08, 7.2], [0.0, 1.09, 6.73], [0.0, 0.0, 8.45], [1.6, 3.43, 8.47], [-8.0, 11.32, 10.08], [0.0, 1.13, 10.07], [0.0, 0.0, 11.68], [1.6, 3.4, 11.68], [1.6, 2.26, 13.28], [-0.0, 1.13, 13.28], [0.0, 0.0, 14.88], [1.6, 3.4, 14.88], [1.6, 2.26, 16.48], [-0.0, 1.13, 16.48], [0.0, 0.0, 18.08], [1.6, 3.4, 18.08], [1.6, 2.26, 19.68], [-0.0, 1.13, 19.68], [0.0, 0.0, 21.28], [1.6, 3.4, 21.28], [-8.0, 11.31, 22.87], [0.0, 1.13, 22.87], [-9.59, 9.05, 24.46], [1.61, 3.39, 24.46], [-7.98, 11.3, 26.05], [0.0, 1.18, 26.05], [-6.38, 13.39, 27.34], [1.62, 3.39, 27.72], [-1.6, 2.03, 7.2], [0.0, 5.61, 6.73], [0.0, 4.53, 8.45], [-1.6, 3.43, 8.47], [-1.6, 2.26, 10.08], [0.0, 5.66, 10.07], [-0.0, 4.53, 11.68], [-1.6, 3.4, 11.68], [-1.6, 2.26, 13.28], [0.0, 5.66, 13.28], [-0.0, 4.53, 14.88], [-1.6, 3.4, 14.88], [-1.6, 2.26, 16.48], [0.0, 5.66, 16.48], [-0.0, 4.53, 18.08], [-1.6, 3.4, 18.08], [-1.6, 2.26, 19.68], [0.0, 5.66, 19.68], [-0.0, 4.53, 21.28], [-1.6, 3.4, 21.28], [-1.6, 2.26, 22.87], [0.0, 5.67, 22.87], [0.01, 4.52, 24.44], [-1.6, 3.41, 24.45], [-1.59, 2.27, 26.04], [0.02, 5.69, 26.04], [0.02, 4.33, 27.32], [-1.59, 3.44, 27.66], [0.78, 3.3, 47.03], [-4.17, 10.58, 46.36], [-5.71, 11.57, 46.88], [-7.5, 9.79, 45.96], [-4.97, 9.04, 45.86], [-7.43, 11.76, 45.77], [-6.8, 7.11, 45.0], [2.56, 4.34, 44.92], [-6.58, 8.97, 44.53], [0.7, 2.29, 44.45], [-6.22, 10.95, 44.12], [-8.11, 8.83, 43.38], [-0.2, 1.04, 43.4], [-5.11, 8.55, 43.27], [-3.84, 10.93, 42.4], [-5.63, 11.61, 42.33], [2.34, 3.82, 42.27], [0.54, 1.68, 41.6], [-6.47, 10.33, 41.34], [-5.71, 6.01, 41.12], [-8.24, 8.17, 40.83], [-5.39, 7.66, 40.36], [-7.93, 9.82, 40.07], [-3.96, 10.02, 39.85], [1.83, 2.84, 39.59], [0.03, 0.7, 38.94], [-4.82, 8.76, 38.82], [-6.61, 9.45, 38.75], [-5.27, 11.85, 37.92], [-7.06, 12.54, 37.86], [-5.51, 7.02, 37.73], [-4.11, 9.41, 37.08], [-7.92, 11.28, 36.83], [-7.16, 6.95, 36.6], [3.11, 4.59, 36.31], [-6.84, 8.6, 35.85], [0.23, 1.71, 35.56], [-5.41, 10.97, 35.33], [-6.02, 6.04, 35.08], [-4.62, 8.42, 34.38], [-6.3, 9.73, 34.33], [-8.07, 10.39, 34.21], [-6.69, 12.74, 33.36], [-5.21, 6.79, 33.35], [-6.99, 7.95, 33.23], [-5.56, 10.3, 32.56], [-2.84, 9.87, 32.3], [-5.3, 12.36, 32.04], [-4.89, 7.86, 31.7], [-8.07, 9.49, 31.23], [-4.18, 9.52, 31.13], [-6.94, 12.15, 30.78], [-4.48, 11.33, 30.62], [-6.43, 9.87, 28.95], [-7.75, 10.81, 29.91], [-0.04, 2.01, 29.73], [-5.62, 5.56, 47.03], [-0.97, 3.78, 46.36], [-2.5, 4.78, 46.88], [-1.1, 7.53, 45.96], [-1.77, 2.25, 45.86], [-4.23, 4.97, 45.77], [-0.39, 4.84, 45.0], [-3.84, 6.6, 44.92], [-0.18, 6.7, 44.53], [-2.5, 9.08, 44.45], [-3.02, 4.16, 44.12], [-1.71, 6.57, 43.38], [-3.4, 7.83, 43.4], [1.29, 6.28, 43.27], [-0.64, 4.14, 42.4], [-2.43, 4.82, 42.33], [-4.07, 6.09, 42.27], [-2.66, 8.47, 41.6], [-3.27, 3.54, 41.34], [0.69, 3.75, 41.12], [-1.84, 5.91, 40.83], [1.01, 5.4, 40.36], [-1.52, 7.56, 40.07], [-0.76, 3.23, 39.85], [-4.57, 5.1, 39.59], [-3.17, 7.49, 38.94], [-1.62, 1.97, 38.82], [-0.21, 7.18, 38.75], [-2.07, 5.06, 37.92], [-3.86, 5.75, 37.86], [0.89, 4.75, 37.73], [-0.91, 2.62, 37.08], [-4.72, 4.49, 36.83], [-0.76, 4.69, 36.6], [-3.29, 6.85, 36.31], [-0.44, 6.34, 35.85], [-2.97, 8.5, 35.56], [-2.21, 4.18, 35.33], [0.38, 3.78, 35.08], [-1.43, 1.62, 34.43], [-3.08, 2.9, 34.36], [-1.67, 8.1, 34.24], [-3.55, 5.99, 33.34], [1.16, 4.39, 33.35], [-0.58, 5.71, 33.21], [-2.45, 3.58, 32.6], [0.26, 3.1, 32.34], [-2.09, 5.52, 32.05], [1.63, 5.53, 31.85], [-2.15, 7.36, 31.39], [-1.2, 2.67, 31.09], [-3.68, 5.25, 30.67], [-1.15, 4.63, 30.69], [0.29, 7.16, 30.09], [-1.2, 8.24, 30.07], [-3.1, 9.24, 29.41]], "relaxed_positions_A": [[-4.8, 11.08, 7.2], [-6.4, 10.14, 6.73], [-6.4, 9.06, 8.45], [-8.0, 7.95, 8.47], [-4.8, 11.32, 10.08], [-6.4, 10.18, 10.07], [-6.4, 9.05, 11.68], [-8.0, 7.92, 11.68], [-4.8, 11.32, 13.28], [-6.4, 10.19, 13.28], [-6.4, 9.05, 14.88], [-8.0, 7.92, 14.88], [-4.8, 11.32, 16.48], [-6.4, 10.19, 16.48], [-6.4, 9.05, 18.08], [-8.0, 7.92, 18.08], [-4.8, 11.32, 19.68], [-6.4, 10.19, 19.68], [-6.4, 9.05, 21.28], [-8.0, 7.92, 21.28], [-4.8, 11.31, 22.89], [-6.4, 10.18, 22.89], [-6.4, 9.05, 24.5], [-7.99, 7.9, 24.5], [-4.82, 11.3, 26.12], [-6.37, 10.14, 26.13], [-6.37, 9.01, 27.76], [-8.0, 7.88, 27.79], [-1.6, 6.56, 7.2], [-3.2, 5.61, 6.73], [-3.2, 4.53, 8.45], [-1.6, 7.95, 8.47], [-1.6, 6.79, 10.08], [-3.2, 5.66, 10.07], [-3.2, 4.53, 11.68], [-1.6, 7.92, 11.68], [-1.6, 6.79, 13.28], [-3.2, 5.66, 13.28], [-3.2, 4.53, 14.88], [-1.6, 7.92, 14.88], [-1.6, 6.79, 16.48], [-3.2, 5.66, 16.48], [-3.2, 4.53, 18.08], [-1.6, 7.92, 18.08], [-1.6, 6.79, 19.68], [-3.2, 5.66, 19.68], [-3.2, 4.53, 21.28], [-1.6, 7.92, 21.28], [-1.6, 6.8, 22.88], [-3.21, 5.67, 22.87], [-3.19, 4.53, 24.45], [-1.6, 7.94, 24.48], [-1.58, 6.76, 26.03], [-3.22, 5.74, 26.04], [-3.15, 4.36, 27.28], [-1.57, 7.93, 27.61], [-4.8, 6.56, 7.2], [-3.2, 10.14, 6.73], [-3.2, 9.06, 8.45], [-4.8, 7.95, 8.47], [-4.8, 6.79, 10.08], [-3.2, 10.18, 10.07], [-3.2, 9.05, 11.68], [-4.8, 7.92, 11.68], [-4.8, 6.79, 13.28], [-3.2, 10.19, 13.28], [-3.2, 9.05, 14.88], [-4.8, 7.92, 14.88], [-4.8, 6.79, 16.48], [-3.2, 10.19, 16.48], [-3.2, 9.05, 18.08], [-4.8, 7.92, 18.08], [-4.8, 6.79, 19.68], [-3.2, 10.19, 19.68], [-3.2, 9.05, 21.28], [-4.8, 7.92, 21.28], [-4.8, 6.8, 22.89], [-3.2, 10.18, 22.92], [-3.22, 9.06, 24.56], [-4.82, 7.92, 24.51], [-4.84, 6.81, 26.11], [-3.22, 10.18, 26.24], [-3.24, 8.95, 27.88], [-4.81, 7.77, 27.8], [-8.0, 11.08, 7.2], [0.0, 1.09, 6.73], [0.0, 0.0, 8.45], [1.6, 3.43, 8.47], [-8.0, 11.32, 10.08], [0.0, 1.13, 10.07], [0.0, 0.0, 11.68], [1.6, 3.4, 11.68], [1.6, 2.26, 13.28], [0.0, 1.13, 13.28], [0.0, 0.0, 14.88], [1.6, 3.4, 14.88], [1.6, 2.26, 16.48], [0.0, 1.13, 16.48], [0.0, 0.0, 18.08], [1.6, 3.4, 18.08], [1.6, 2.26, 19.68], [0.0, 1.13, 19.68], [0.0, 0.0, 21.28], [1.6, 3.4, 21.28], [-8.0, 11.31, 22.87], [0.0, 1.13, 22.88], [-9.59, 9.03, 24.46], [1.62, 3.38, 24.47], [-7.97, 11.27, 26.05], [0.01, 1.15, 26.06], [-6.34, 13.34, 27.33], [1.64, 3.35, 27.71], [-1.6, 2.03, 7.2], [0.0, 5.61, 6.73], [0.0, 4.53, 8.45], [-1.6, 3.43, 8.47], [-1.6, 2.26, 10.08], [0.0, 5.66, 10.07], [0.0, 4.53, 11.68], [-1.6, 3.4, 11.68], [-1.6, 2.26, 13.28], [0.0, 5.66, 13.28], [0.0, 4.53, 14.88], [-1.6, 3.4, 14.88], [-1.6, 2.26, 16.48], [0.0, 5.66, 16.48], [0.0, 4.53, 18.08], [-1.6, 3.4, 18.08], [-1.6, 2.26, 19.68], [0.0, 5.66, 19.68], [0.0, 4.53, 21.28], [-1.6, 3.4, 21.28], [-1.6, 2.26, 22.87], [0.0, 5.67, 22.87], [0.02, 4.51, 24.45], [-1.59, 3.4, 24.46], [-1.58, 2.25, 26.04], [0.03, 5.67, 26.05], [0.03, 4.29, 27.32], [-1.58, 3.39, 27.69], [0.73, 3.28, 47.04], [-4.22, 10.56, 46.37], [-5.75, 11.55, 46.89], [-7.54, 9.78, 45.97], [-5.02, 9.03, 45.87], [-7.47, 11.74, 45.78], [-6.84, 7.09, 45.0], [2.52, 4.32, 44.93], [-6.62, 8.95, 44.54], [0.66, 2.28, 44.46], [-6.27, 10.93, 44.12], [-8.15, 8.81, 43.39], [-0.24, 1.02, 43.41], [-5.16, 8.53, 43.28], [-3.88, 10.91, 42.41], [-5.67, 11.59, 42.34], [2.29, 3.81, 42.28], [0.5, 1.66, 41.6], [-6.52, 10.32, 41.35], [-5.75, 5.99, 41.12], [-8.29, 8.16, 40.83], [-5.43, 7.64, 40.37], [-7.97, 9.8, 40.08], [-4.0, 10.01, 39.85], [1.79, 2.82, 39.6], [-0.01, 0.69, 38.94], [-4.87, 8.75, 38.83], [-6.65, 9.43, 38.75], [-5.32, 11.84, 37.93], [-7.11, 12.52, 37.86], [-5.56, 7.0, 37.74], [-4.15, 9.39, 37.09], [-7.97, 11.26, 36.83], [-7.2, 6.94, 36.61], [3.07, 4.57, 36.31], [-6.88, 8.58, 35.85], [0.18, 1.69, 35.56], [-5.45, 10.95, 35.34], [-6.06, 6.02, 35.08], [-4.66, 8.41, 34.41], [-6.34, 9.71, 34.31], [-8.12, 10.37, 34.22], [-6.74, 12.72, 33.38], [-5.24, 6.77, 33.34], [-7.02, 7.94, 33.26], [-5.6, 10.29, 32.57], [-2.88, 9.86, 32.3], [-5.34, 12.38, 32.04], [-4.91, 7.85, 31.74], [-8.11, 9.5, 31.26], [-4.22, 9.53, 31.11], [-6.95, 12.14, 30.8], [-4.48, 11.35, 30.66], [-6.4, 9.84, 28.98], [-7.74, 10.81, 29.89], [-0.04, 1.98, 29.74], [-5.67, 5.55, 47.04], [-1.02, 3.77, 46.37], [-2.55, 4.76, 46.89], [-1.14, 7.51, 45.97], [-1.82, 2.24, 45.87], [-4.27, 4.95, 45.78], [-0.44, 4.83, 45.0], [-3.88, 6.58, 44.93], [-0.22, 6.69, 44.54], [-2.54, 9.07, 44.46], [-3.07, 4.14, 44.12], [-1.75, 6.55, 43.39], [-3.44, 7.81, 43.41], [1.24, 6.27, 43.28], [-0.68, 4.12, 42.41], [-2.47, 4.8, 42.34], [-4.11, 6.07, 42.28], [-2.7, 8.45, 41.6], [-3.32, 3.53, 41.35], [0.65, 3.73, 41.12], [-1.88, 5.89, 40.83], [0.97, 5.38, 40.37], [-1.57, 7.54, 40.08], [-0.8, 3.22, 39.85], [-4.62, 5.08, 39.6], [-3.21, 7.48, 38.94], [-1.66, 1.96, 38.83], [-0.25, 7.17, 38.75], [-2.12, 5.05, 37.93], [-3.91, 5.73, 37.86], [0.85, 4.74, 37.74], [-0.95, 2.6, 37.09], [-4.77, 4.47, 36.83], [-0.8, 4.67, 36.61], [-3.33, 6.83, 36.31], [-0.48, 6.32, 35.85], [-3.02, 8.48, 35.56], [-2.25, 4.16, 35.34], [0.34, 3.76, 35.08], [-1.46, 1.61, 34.45], [-3.11, 2.89, 34.34], [-1.71, 8.09, 34.26], [-3.59, 5.97, 33.36], [1.12, 4.38, 33.33], [-0.61, 5.7, 33.22], [-2.47, 3.56, 32.61], [0.21, 3.1, 32.33], [-2.14, 5.5, 32.04], [1.61, 5.53, 31.87], [-2.18, 7.34, 31.41], [-1.23, 2.65, 31.04], [-3.7, 5.23, 30.69], [-1.17, 4.62, 30.7], [0.24, 7.14, 30.1], [-1.26, 8.23, 30.08], [-3.14, 9.23, 29.43]], "largest_force_eV_per_A": 0.053}, "notes_on_the_results": {"warnings": ["The crystals have begun to react or mix, and the values include that. These atoms have lost at least half of their shortest bonds to their own crystal, and are bonded to the other: 1 O of Ta₂O₅ (from Ta to B)."]}, "run_times": ["structure search with the learned potential PET-MAD and D3 (252 atoms): 835 s on 16 vCPUs (AMD EPYC).", "r²SCAN+rVV10 potentials and edges of a bulk crystal in our DFT code, 2 runs (2 to 14 atoms): 6 to 9 s each on 16 vCPUs (Intel Xeon).", "HSE06 band edges of a bulk crystal in our DFT code, 2 runs (2 to 14 atoms): 7 to 10 s each on 16 vCPUs (AMD EPYC, Intel Xeon).", "r²SCAN+rVV10 relaxation of a slab in our DFT code, 3 runs (112 to 252 atoms): 99 to 987 s each on 16 vCPUs (AMD EPYC).", "r²SCAN+rVV10 single point of a slab in our DFT code, 3 runs (112 to 252 atoms): 55 to 192 s each on 16 vCPUs (AMD EPYC)."]}